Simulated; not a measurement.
{"formula": "La4Si7", "space_group": "C2/m", "property": "pair of antisites", "of": {"defect": "La and Si on each other's sites", "ends_as": "another defect, in which an exchanged atom lies far from the site that it was given", "charge": 0}, "method": {"name": "r²SCAN supercell, relaxed in a fixed cell", "program": "dft", "known_error": "It wasn't checked against measurement; in our tests larger cells changed it by up to 0.52 eV, and may change it by more where the two atoms aren't neighbours or leave their sites."}, "notes": ["Two nearby atoms of unlike elements, from among La and Si, were exchanged in a supercell of 88 atoms that repeats every 12.1 Å, and all atoms were relaxed in the fixed cell.", "An element's sites are numbered in the order in which the structure lists them."], "structure": {"cell": {"a": 8.727, "b": 8.434, "c": 13.946, "beta": 91.57}, "sites": [["La", "4i", 0.1298, 0, 0.1252], ["La", "4i", 0.3706, 0, 0.8751], ["La", "8j", 0.139, 0.2461, 0.3702], ["Si", "4i", 0.113, 0, 0.7114], ["Si", "4i", 0.1241, 0, 0.5424], ["Si", "4i", 0.3877, 0, 0.2991], ["Si", "8j", 0.118, 0.2555, 0.7912], ["Si", "8j", 0.1232, 0.2488, 0.9603]], "relaxed_in": "r²SCAN", "starting_structure": "a guess, made by putting other elements into another crystal's structure, and relaxing or resizing it with learned potentials"}, "values": {"energy_to_exchange_two_nearby_atoms_eV": 4.58}, "ground_state": {"method": "r²SCAN", "program": "dft", "energy_above_hull_meV_per_atom": 21, "magnetic_order": "none"}, "notes_on_the_results": {"notes": ["The cheapest pair that stays exchanged is La3–Si5 (5.09 Å), whose exchange takes 4.58 eV.", "The exchanged Si ends 1.3 Å from the site that it was given, so the energy is that of what the swap turns into, and not of a plain pair of antisites. The distances that shorten by 0.4 Å or more, to under 3.6 Å, are 2 La–Si from 4.06 to 3.09 Å, 1 La–Si from 4.19 to 3.14 Å, 1 La–Si from 4.36 to 3.43 Å, 3 Si–Si from 3.17 to 2.45 Å, 1 Si–Si from 4.36 to 3.28 Å and 1 Si–Si from 4.09 to 3.43 Å. In all, 2 Si and 1 La move by 1.1 to 2.0 Å.", "The final run's finer k-points raised the swap's energy by 0.15 eV, which is included. A learned potential (PET-OMat) gave DFT its first guesses. It also pushed the atoms around this pair to look for other minima, and the lowest that it reached in that way led DFT to a higher form. Also relaxed: La3–Si5 (5.09 Å) from a pushed guess, 0.08 eV higher; La3–Si4 (5.19 Å) from its first guess, 0.46 eV higher; La3–Si4 (5.24 Å), 0.47 eV higher; La3–Si4 (5.19 Å) from a pushed guess, 0.55 eV higher; La3–Si4 (5.32 Å) from a pushed guess, 0.62 eV higher; La3–Si4 (5.26 Å), 0.65 eV higher; La1–Si5 (5.36 Å), 0.71 eV higher; La3–Si4 (5.32 Å) from its first guess, 1.08 eV higher; La1–Si4 (5.13 Å), 1.11 eV higher; La3–Si2 (5.26 Å), 1.12 eV higher; La1–Si3 (5.33 Å), 1.18 eV higher; La2–Si3 (5.34 Å), 1.24 eV higher; and 4 more. Part of that comparison is only on the relaxation's coarser k-points. La2–Si5 (3.12 Å), La2–Si5 (3.26 Å), La1–Si5 (3.25 Å), La3–Si4 (3.14 Å), La3–Si1 (3.21 Å), La3–Si3 (3.20 Å), La3–Si3 (3.18 Å), La3–Si2 (3.19 Å), La3–Si2 (3.18 Å), La1–Si5 (3.27 Å), La1–Si5 (3.11 Å), La3–Si1 (3.27 Å), La1–Si4 (3.21 Å), La3–Si2 (3.35 Å), La2–Si4 (3.23 Å), La1–Si1 (3.15 Å), La2–Si1 (3.16 Å), La2–Si4 (3.28 Å), La1–Si4 (3.29 Å), La2–Si3 (3.26 Å), La1–Si3 (3.26 Å), La3–Si3 (5.10 Å), La3–Si2 (5.58 Å) and La3–Si4 (5.88 Å) don't count, since on relaxing one of the two atoms goes back to its own site, or to another site of its element, or a like atom takes the site that it left. But the exchange of La3–Si2 (3.19 Å) then leaves another defect, with an atom of Si 2.2 Å from the nearest Si site. That takes only about 0.5 eV, on the relaxation's k-points and with no further check, so the crystal may disorder more easily than its swap suggests. Further pairs were relaxed only with that potential, which puts La2–Si5 (5.35 Å), La2–Si5 (5.37 Å), La1–Si2 (6.58 Å) and 5 more higher, though it can misrank them, but can't rule out La3–Si5 (5.11 Å) and La3–Si5 (5.72 Å).", "The remaining notes are on the crystal's structure and ground state.", "Another structure of this formula, one built by analogy with a form of La₄Ge₇, in space group C222_1, lies 19 meV per atom below the crystal."]}, "run_times": {"this_property": ["The learned potential PET-OMat, relaxations of a supercell with an antisite pair, 2 runs (88 atoms): 2.1 min (27 defect positions) and 3.0 min (21 defect positions) on 16 vCPUs (AMD EPYC).", "r²SCAN relaxation in a fixed cell, 44 runs (88 atoms, 8 k-points): from 60 s (5 steps) to 9.0 min (19 steps) on 16 vCPUs, summing to 2.3 h.", "r²SCAN single point (22 atoms, 384 k-points): 38 s on 16 vCPUs (AMD EPYC).", "r²SCAN single point (22 atoms, 32 k-points): 10 s on 4 vCPUs (AMD EPYC).", "r²SCAN single point, 5 runs (88 atoms, 96 k-points): 3.2 to 12 min each on 32 vCPUs (AMD EPYC), summing to 27 min.", "Together these used 52 vCPU-hours.", "Its runs, timed or not, include those on the perfect crystal."]}}